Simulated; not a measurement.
{"material": "P-3m1 CaMg₂N₂(0001) on P6₃22 SrTa₄O₁₁(11-20)", "family": "junctions of semiconductors and insulators", "design": {"substrate": "SrTa4O11", "film": "CaMg2N2", "fit": 1}, "method": "One abrupt interface between two stoichiometric slabs in vacuum, at 0 K, with the film strained to the substrate. Indices are on the axes of each space group's standard setting. Each crystal was relaxed beforehand in r²SCAN+rVV10 in VASP. The learned potential PET-MAD ranked its faces and endings, and with D3 chose the arrangement, and but for magnetic metals and some other magnets set the film's thinning and inner displacements and each slab's far face, which DFT holds as they are. r²SCAN+rVV10 in our DFT code (PAW, 480 eV, dipole correction) relaxed up to 6 Å on each side of the interface, and the same atoms of each slab alone, for up to three pairs of endings. The values are those of the pair with the highest work of separation less the cost of its two cuts, which is the potential's less what the bare slabs gain in DFT. Band edges are those of the unstrained bulk crystals in HSE06, plus any spin–orbit shift from r²SCAN in VASP, lined up by the atoms' potentials in each slab's middle, and followed to the interface along any field there.", "check_against_measurements": {"summary": "The valence offsets were compared with published measurements on 103 pairs, whatever face was measured, and the conduction offsets on 40, many of them derived from measured gaps. They were 0.91 and 0.93 eV off (root mean square). Half of the valence offsets were within 0.38 eV, but 19 missed by over 1 eV, and the worst by 3.9 eV. Sorted afterwards, those with a face that is said to be made neutral by a partly filled plane, or with a warning of a field, did no better than predicting no change, and those with a gap of over 6 eV were about 1.2 eV off. The work and the dipole are unchecked. About a fifth of the library was added after this comparison: most of its magnets, ordered alloys and semimetals, every crystal of over 24 atoms, and those with Pr, Nd or a noble gas.", "properties": {"valence offset": {"bar": "missed, with a mean error in a change of 0.92 eV, against a bar of 0.35 and 1.76 for predicting no change", "least_change_taken_as_resolved": "0.95 eV"}, "conduction offset": {"bar": "missed, with a mean error in a change of 0.70 eV, against a bar of 0.35 and 1.42 for predicting no change", "least_change_taken_as_resolved": "0.95 eV"}}}, "warnings": ["Only those faces of SrTa₄O₁₁ that have small cells were tried, so it may have one of lower energy.", "Nothing tests how far the two crystals would react in time, or whether this interface could be grown. Other faces, endings or oxygen contents can give very different values."], "caution": "Some of these results are doubtful; see the notes after them.", "substrate": {"formula": "SrTa4O11", "space_group": "P6_322", "lattice_lengths_A": [6.243, 6.243, 12.349], "face": "(11-20)", "cells_in_the_ending": 1, "outer_planes_before_relaxing": "O₃, Ta₃O₂ at 0.5 Å, O₄ at 0.9 Å, Sr₂Ta₂O₄ at 1.5 Å (the cut goes through a plane of O₆, and leaves it partly filled, with O₃)", "on_the_relaxed_bare_face": "each element's outermost atom lies at a depth of 0.0 Å for O, 0.9 Å for Ta and 1.5 Å for Sr", "hse06_gap_eV": 4.91, "r2scan_rvv10_gap_without_spin_orbit_coupling_eV": 4.09, "spin_orbit_coupling_included": true, "bare_ionisation_energy_eV": 7.83, "bare_electron_affinity_eV": 2.92}, "film": {"formula": "CaMg2N2", "space_group": "P-3m1", "lattice_lengths_A": [3.523, 3.523, 6.041], "face": "(0001)", "cells_in_the_ending": 1, "outer_planes_before_relaxing": "Mg, N at 0.6 Å, Ca at 2.2 Å", "on_the_relaxed_bare_face": "each element's outermost atom lies at a depth of 0.0 Å for Mg, 0.6 Å for N and 2.2 Å for Ca", "note": "The lattice lengths are the unstrained crystal's, and the bare levels the strained film's.", "hse06_gap_eV": 3.31, "r2scan_rvv10_gap_without_spin_orbit_coupling_eV": 2.78, "spin_orbit_coupling_included": false, "bare_ionisation_energy_eV": 3.96, "bare_electron_affinity_eV": 0.66}, "fit": "12 cells of CaMg₂N₂(0001) on 1 of SrTa₄O₁₁(11-20), with [1-210] along [1-100], in 133.5 Å² and 372 atoms; the film is strained by +2.3% and +1.2% in the plane and −1.0% along its normal", "values": {"valence_offset_eV": 2.12, "conduction_offset_eV": 0.52, "work_of_separation_J_per_m2": 1.99, "shortest_distance_across_A": 1.88, "interface_dipole_eV": -1.74, "alignment": "staggered (type II), with the lower conduction edge in SrTa₄O₁₁ and the higher valence edge in CaMg₂N₂"}, "standard_errors": {}, "definitions": {"valence_offset_eV": "The film's valence edge less the substrate's.", "conduction_offset_eV": "The film's conduction edge less the substrate's.", "work_of_separation_J_per_m2": "The energy to part the interface into two relaxed slabs, with the film still strained.", "shortest_distance_across_A": "The shortest distance between an atom of the substrate and one of the film.", "interface_dipole_eV": "How far joining raises the film's levels against the substrate's, from where a common vacuum level puts them."}, "search": ["the learned potential PET-MAD, with D3's dispersion, relaxed 30 placings of 3 pairs of endings, and has a work of separation of 2.08 J/m² for this one", "SrTa₄O₁₁ ends, before relaxing and in one cell of its face, in O₃, Ta₃O₂ at 0.5 Å, O₄ at 0.9 Å, Sr₂Ta₂O₄ at 1.5 Å (the cut goes through a plane of O₆, and leaves it partly filled, with O₃)", "CaMg₂N₂ ends, before relaxing and in one cell of its face, in Mg, N at 0.6 Å, Ca at 2.2 Å"], "other_endings": ["in the same DFT with SrTa₄O₁₁ ending in TaO₄, Sr₂Ta₂O₄ at 0.9 Å, TaO₄ at 1.6 Å, Ta₂O₂ at 1.9 Å (the cut goes through a plane of Ta₃O₆, and leaves it partly filled, with TaO₄), which ranks 0.12 J/m² behind: valence offset +2.17 eV, conduction offset +0.57 eV, dipole −0.71 eV and work of separation 1.87 J/m², with a bare ionisation energy of 6.84 eV for SrTa₄O₁₁ and N–Ta nearest across (its joined cell's furthest atom, of Mg, moved 1.64 Å; less sure, for a rearranged joined cell)", "in the same DFT with SrTa₄O₁₁ ending in Ta₂O₂, O₆ at 0.6 Å, Ta₃O₂ at 1.2 Å, O₄ at 1.5 Å (the cut goes through a plane of Ta₃O₄, and leaves it partly filled, with Ta₂O₂), which ranks 0.57 J/m² behind: valence offset +3.83 eV, conduction offset +2.23 eV, dipole −1.18 eV and work of separation 1.44 J/m², with a bare ionisation energy of 8.98 eV for SrTa₄O₁₁ and N–Ta nearest across (its joined cell's furthest atom, of Mg, moved 1.23 Å; less sure, for a field in a slab, a rearranged joined cell, a rearranged bare slab and the start of a reaction or of mixing)"], "bonding": "shortest distance across 1.88 Å (N–Ta, the film's atom first); contacts within 1.17 times their covalent radii and 0.7 Å of both atoms' shortest: N–Ta 3.0 per nm² at 1.88–1.96 Å, Mg–O 12.0 per nm² at 1.90–2.34 Å, Mg–Sr 0.7 per nm² at 3.42 Å, Mg–Ta 0.7 per nm² at 3.61 Å", "structure": {"cell_A": [[10.814, 0.0, 0.0], [0.0, 12.349, 0.0], [0.0, 0.0, 50.4]], "symbols": "O O O Ta Ta O O Ta O O O O Sr Sr Ta Ta O O O O O O O O Ta O O Ta Ta O O O O O O Ta Ta O O Ta O O O O Sr Sr Ta Ta O O O O O O O O Ta O O Ta Ta O O O O O O Ta Ta O O Ta O O O O Sr Sr Ta Ta O O O O O O O O Ta O O Ta Ta O O O O O O Ta Ta O O Ta O O O O Sr Sr Ta Ta O O O O O O O O Ta O O Ta Ta O O O O O O Ta Ta O O Ta O O O O Sr Sr Ta Ta O O O O O O O O Ta O O Ta Ta O O O O O O Ta Ta O O Ta O O O O Sr Sr Ta Ta O O O O O O O O Ta O O Ta Ta O O O Mg N Ca N Mg Mg N Ca N Mg Mg N Ca N Mg Mg N Ca N Mg Mg N Ca N Mg Mg N Ca N Mg Mg N Ca N Mg Mg N Ca N Mg Mg N Ca N Mg Mg N Ca N Mg Mg N Ca N Mg Mg N Ca N Mg Mg N Ca N Mg Mg N Ca N Mg Mg N Ca N Mg Mg N Ca N Mg Mg N Ca N Mg Mg N Ca N Mg Mg N Ca N Mg Mg N Ca N Mg Mg N Ca N Mg Mg N Ca N Mg Mg N Ca N Mg Mg N Ca N Mg Mg N Ca N Mg Mg N Ca N Mg Mg N Ca N Mg Mg N Ca N Mg Mg N Ca N Mg Mg N Ca N Mg Mg N Ca N Mg Mg N Ca N Mg Mg N Ca N Mg Mg N Ca N Mg Mg N Ca N Mg Mg N Ca N Mg", "substrate_atoms": 192, "positions_from_the_learned_potential_A": [[3.03, 1.45, 7.09], [7.76, 10.9, 7.1], [5.4, 0.01, 7.28], [7.2, 0.06, 7.89], [3.61, 12.29, 7.89], [7.88, 1.89, 7.74], [2.92, 10.46, 7.73], [10.81, 12.35, 8.55], [6.13, 6.28, 8.42], [4.68, 6.08, 8.42], [10.51, 1.78, 7.99], [0.29, 10.56, 8.0], [1.91, 3.19, 8.63], [8.9, 9.16, 8.63], [1.83, 9.39, 8.96], [8.98, 2.96, 8.96], [1.83, 0.33, 8.97], [8.98, 6.63, 8.85], [1.83, 5.72, 8.85], [8.98, 12.02, 8.97], [0.39, 8.08, 9.11], [10.42, 4.27, 9.11], [4.08, 0.04, 9.75], [6.72, 12.31, 9.74], [10.81, 6.17, 9.73], [3.09, 8.14, 9.61], [7.73, 4.2, 9.61], [3.49, 6.13, 9.96], [7.33, 6.22, 9.96], [5.41, 6.17, 10.72], [7.37, 8.13, 10.41], [3.44, 4.22, 10.41], [8.93, 1.94, 10.48], [1.89, 10.41, 10.48], [0.0, 0.0, 10.52], [2.02, 0.12, 10.99], [8.79, 12.23, 11.0], [2.28, 1.96, 11.0], [8.52, 10.39, 11.01], [5.41, 0.0, 11.26], [1.27, 6.25, 11.22], [9.54, 6.09, 11.22], [5.06, 1.9, 11.43], [5.75, 10.44, 11.43], [7.22, 3.14, 12.05], [3.59, 9.21, 12.05], [7.18, 9.19, 12.05], [3.63, 3.15, 12.05], [7.21, 0.49, 12.02], [3.55, 6.63, 11.97], [7.26, 5.72, 11.97], [3.6, 11.86, 12.02], [5.73, 8.12, 12.7], [5.08, 4.23, 12.7], [9.48, 12.33, 12.76], [1.33, 0.02, 12.76], [5.41, 6.17, 12.9], [8.48, 8.08, 12.97], [2.34, 4.27, 12.97], [8.88, 6.17, 13.13], [1.94, 6.17, 13.13], [10.81, 6.17, 13.55], [2.0, 8.08, 13.56], [8.81, 4.27, 13.56], [3.41, 1.91, 13.59], [7.41, 10.44, 13.59], [5.41, 0.0, 13.6], [7.34, 0.0, 14.02], [3.47, 0.0, 14.02], [7.74, 1.91, 14.17], [3.07, 10.44, 14.17], [10.81, 0.0, 14.25], [6.74, 6.17, 14.37], [4.07, 6.17, 14.37], [10.48, 1.91, 14.52], [0.34, 10.44, 14.52], [1.8, 3.09, 15.14], [9.01, 9.26, 15.14], [1.8, 9.26, 15.14], [9.01, 3.09, 15.14], [1.8, 0.43, 15.14], [9.01, 6.6, 15.14], [1.8, 5.75, 15.14], [9.01, 11.92, 15.14], [0.34, 8.08, 15.75], [10.48, 4.27, 15.75], [4.07, 0.0, 15.9], [6.74, 0.0, 15.9], [10.81, 6.17, 16.02], [3.07, 8.08, 16.1], [7.74, 4.27, 16.1], [3.47, 6.17, 16.25], [7.34, 6.17, 16.25], [5.41, 6.17, 16.67], [7.41, 8.08, 16.68], [3.41, 4.27, 16.68], [8.81, 1.91, 16.71], [2.0, 10.44, 16.71], [10.81, 0.0, 16.72], [1.94, 0.0, 17.14], [8.88, 0.0, 17.14], [2.34, 1.91, 17.3], [8.48, 10.44, 17.3], [5.41, 0.0, 17.37], [1.33, 6.17, 17.49], [9.48, 6.17, 17.49], [5.07, 1.91, 17.64], [5.74, 10.44, 17.64], [7.21, 3.09, 18.26], [3.6, 9.26, 18.26], [7.21, 9.26, 18.26], [3.6, 3.09, 18.26], [7.21, 0.43, 18.26], [3.6, 6.6, 18.26], [7.21, 5.75, 18.26], [3.6, 11.92, 18.26], [5.74, 8.08, 18.87], [5.07, 4.27, 18.87], [9.48, 0.0, 19.03], [1.33, 0.0, 19.03], [5.41, 6.17, 19.14], [8.48, 8.08, 19.22], [2.34, 4.27, 19.22], [8.88, 6.17, 19.37], [1.94, 6.17, 19.37], [10.81, 6.17, 19.8], [2.0, 8.08, 19.8], [8.81, 4.27, 19.8], [3.41, 1.91, 19.83], [7.41, 10.44, 19.83], [5.41, 0.0, 19.84], [7.34, 0.0, 20.26], [3.47, 0.0, 20.26], [7.73, 1.93, 20.39], [3.08, 10.43, 20.38], [10.8, 0.01, 20.56], [6.75, 6.21, 20.63], [4.1, 6.15, 20.63], [10.44, 1.91, 20.75], [0.29, 10.4, 20.72], [1.74, 3.0, 21.3], [8.99, 9.31, 21.43], [1.73, 9.28, 21.29], [8.98, 3.1, 21.35], [1.81, 0.38, 21.4], [9.01, 6.66, 21.32], [1.83, 5.68, 21.32], [8.98, 11.96, 21.43], [0.36, 8.07, 22.0], [10.49, 4.23, 21.93], [4.09, 0.01, 22.2], [6.66, 0.12, 22.13], [10.81, 6.14, 22.2], [3.11, 8.03, 22.27], [7.71, 4.29, 22.36], [3.43, 6.2, 22.46], [7.37, 6.22, 22.46], [5.42, 6.12, 22.96], [7.4, 8.08, 23.0], [3.46, 4.12, 22.78], [8.73, 1.98, 22.94], [2.1, 10.36, 22.86], [0.04, 12.34, 22.95], [1.95, 12.12, 23.58], [9.01, 0.22, 23.64], [2.28, 1.74, 23.74], [8.68, 10.6, 23.81], [5.46, 12.33, 23.61], [1.47, 6.05, 23.59], [9.43, 6.1, 23.54], [4.99, 1.85, 24.32], [5.93, 10.48, 23.93], [7.19, 3.11, 24.43], [3.8, 9.31, 24.17], [7.47, 9.36, 24.6], [3.51, 3.09, 24.31], [7.17, 0.42, 24.7], [3.62, 6.61, 24.59], [7.21, 5.72, 24.82], [3.75, 11.83, 24.68], [5.78, 8.16, 25.14], [4.83, 4.3, 25.24], [9.75, 0.85, 25.22], [1.21, 11.46, 25.18], [5.43, 6.28, 25.31], [8.89, 8.06, 25.15], [2.21, 3.71, 25.59], [9.08, 6.12, 25.6], [1.87, 6.74, 25.55], [0.14, 5.96, 25.82], [1.67, 8.51, 25.27], [9.11, 4.12, 25.66], [3.68, 3.34, 43.31], [3.68, 5.4, 42.73], [5.49, 4.36, 41.14], [3.68, 3.32, 39.53], [3.68, 5.38, 38.99], [3.68, 3.31, 37.33], [3.68, 5.38, 36.77], [5.48, 4.34, 35.17], [3.68, 3.31, 33.57], [3.68, 5.38, 33.02], [3.64, 3.29, 31.39], [3.67, 5.34, 30.81], [5.39, 4.16, 29.36], [3.73, 3.08, 28.0], [3.64, 4.72, 26.92], [3.68, 9.51, 43.31], [3.68, 11.57, 42.73], [5.49, 10.53, 41.14], [3.68, 9.49, 39.53], [3.68, 11.55, 38.99], [3.68, 9.49, 37.33], [3.68, 11.55, 36.77], [5.48, 10.52, 35.17], [3.68, 9.48, 33.57], [3.68, 11.55, 33.02], [3.67, 9.44, 31.3], [3.69, 11.53, 30.86], [5.35, 10.74, 29.25], [3.7, 9.74, 27.47], [3.73, 11.82, 26.8], [1.88, 0.25, 43.31], [1.88, 2.31, 42.73], [3.68, 1.27, 41.14], [1.88, 0.23, 39.53], [1.88, 2.29, 38.99], [1.88, 0.22, 37.33], [1.88, 2.29, 36.77], [3.68, 1.26, 35.17], [1.88, 0.22, 33.57], [1.88, 2.29, 33.02], [1.86, 0.22, 31.39], [1.87, 2.27, 30.88], [3.65, 1.18, 29.32], [1.9, 0.2, 27.76], [1.98, 2.18, 27.17], [0.08, 3.34, 43.31], [0.08, 5.4, 42.73], [1.88, 4.36, 41.14], [0.07, 3.32, 39.53], [0.07, 5.38, 38.99], [0.07, 3.31, 37.33], [0.07, 5.38, 36.77], [1.88, 4.34, 35.17], [0.07, 3.31, 33.57], [0.07, 5.38, 33.02], [0.08, 3.29, 31.38], [0.09, 5.36, 30.74], [1.85, 4.25, 29.23], [0.15, 3.07, 27.8], [0.26, 4.01, 26.07], [1.88, 6.42, 43.31], [1.88, 8.48, 42.73], [3.68, 7.45, 41.14], [1.88, 6.4, 39.53], [1.88, 8.47, 38.99], [1.88, 6.4, 37.33], [1.88, 8.46, 36.77], [3.68, 7.43, 35.17], [1.88, 6.4, 33.57], [1.88, 8.46, 33.02], [1.9, 6.41, 31.28], [1.87, 8.44, 30.72], [3.64, 7.58, 28.82], [2.35, 6.29, 27.34], [1.64, 9.91, 26.56], [0.08, 9.51, 43.31], [0.08, 11.57, 42.73], [1.88, 10.53, 41.14], [0.07, 9.49, 39.53], [0.07, 11.55, 38.99], [0.07, 9.49, 37.33], [0.07, 11.55, 36.77], [1.88, 10.52, 35.17], [0.07, 9.48, 33.57], [0.07, 11.55, 33.02], [0.06, 9.46, 31.31], [0.07, 11.54, 30.86], [1.84, 10.63, 29.21], [0.04, 9.62, 27.82], [10.79, 12.11, 26.69], [9.09, 0.25, 43.31], [9.09, 2.31, 42.73], [0.08, 1.27, 41.14], [9.09, 0.23, 39.53], [9.09, 2.29, 38.99], [9.09, 0.22, 37.33], [9.09, 2.29, 36.77], [0.07, 1.26, 35.17], [9.08, 0.22, 33.57], [9.08, 2.29, 33.02], [9.08, 0.24, 31.38], [9.1, 2.31, 30.86], [0.07, 1.21, 29.25], [9.04, 0.28, 27.87], [9.12, 2.18, 26.94], [7.29, 3.34, 43.31], [7.29, 5.4, 42.73], [9.09, 4.36, 41.14], [7.28, 3.32, 39.53], [7.28, 5.38, 38.99], [7.28, 3.31, 37.33], [7.28, 5.38, 36.77], [9.08, 4.34, 35.17], [7.28, 3.31, 33.57], [7.28, 5.38, 33.02], [7.31, 3.31, 31.35], [7.27, 5.41, 30.76], [9.25, 4.22, 29.14], [7.21, 3.08, 27.71], [7.18, 4.96, 27.2], [9.09, 6.42, 43.31], [9.09, 8.48, 42.73], [0.08, 7.45, 41.14], [9.09, 6.4, 39.53], [9.09, 8.47, 38.99], [9.09, 6.4, 37.33], [9.09, 8.46, 36.77], [0.07, 7.43, 35.17], [9.08, 6.4, 33.57], [9.08, 8.46, 33.02], [9.13, 6.38, 31.31], [9.06, 8.42, 30.73], [0.15, 7.54, 29.0], [8.66, 6.42, 27.47], [9.29, 8.96, 26.79], [7.29, 9.51, 43.31], [7.29, 11.57, 42.73], [9.09, 10.53, 41.14], [7.28, 9.49, 39.53], [7.28, 11.55, 38.99], [7.28, 9.49, 37.33], [7.28, 11.55, 36.77], [9.08, 10.52, 35.17], [7.28, 9.48, 33.57], [7.28, 11.55, 33.02], [7.29, 9.5, 31.29], [7.27, 11.55, 30.84], [9.21, 10.71, 29.18], [7.42, 9.88, 26.51], [7.33, 12.01, 26.69], [5.48, 0.25, 43.31], [5.48, 2.31, 42.73], [7.29, 1.27, 41.14], [5.48, 0.23, 39.53], [5.48, 2.29, 38.99], [5.48, 0.22, 37.33], [5.48, 2.29, 36.77], [7.28, 1.26, 35.17], [5.48, 0.22, 33.57], [5.48, 2.29, 33.02], [5.5, 0.25, 31.41], [5.48, 2.3, 30.89], [7.32, 1.21, 29.22], [5.51, 0.19, 27.7], [5.42, 2.16, 27.16], [5.48, 6.42, 43.31], [5.48, 8.48, 42.73], [7.29, 7.45, 41.14], [5.48, 6.4, 39.53], [5.48, 8.47, 38.99], [5.48, 6.4, 37.33], [5.48, 8.46, 36.77], [7.28, 7.43, 35.17], [5.48, 6.4, 33.57], [5.48, 8.46, 33.02], [5.42, 6.41, 31.3], [5.5, 8.46, 30.67], [7.32, 7.34, 29.27], [5.43, 6.15, 27.19], [5.5, 9.22, 26.77]], "relaxed_positions_A": [[3.03, 1.45, 7.09], [7.76, 10.9, 7.1], [5.4, 0.01, 7.28], [7.2, 0.06, 7.89], [3.61, 12.29, 7.89], [7.88, 1.89, 7.74], [2.92, 10.46, 7.73], [10.81, 12.35, 8.55], [6.13, 6.28, 8.42], [4.68, 6.08, 8.42], [10.51, 1.78, 7.99], [0.29, 10.56, 8.0], [1.91, 3.19, 8.63], [8.9, 9.16, 8.63], [1.83, 9.39, 8.96], [8.98, 2.96, 8.96], [1.83, 0.33, 8.97], [8.98, 6.63, 8.85], [1.83, 5.72, 8.85], [8.98, 12.02, 8.97], [0.39, 8.08, 9.11], [10.42, 4.27, 9.11], [4.08, 0.04, 9.75], [6.72, 12.31, 9.74], [10.81, 6.17, 9.73], [3.09, 8.14, 9.61], [7.73, 4.2, 9.61], [3.49, 6.13, 9.96], [7.33, 6.22, 9.96], [5.41, 6.17, 10.72], [7.37, 8.13, 10.41], [3.44, 4.22, 10.41], [8.93, 1.94, 10.48], [1.89, 10.41, 10.48], [0.0, 0.0, 10.52], [2.02, 0.12, 10.99], [8.79, 12.23, 11.0], [2.28, 1.96, 11.0], [8.52, 10.39, 11.01], [5.41, 0.0, 11.26], [1.27, 6.25, 11.22], [9.54, 6.09, 11.22], [5.06, 1.9, 11.43], [5.75, 10.44, 11.43], [7.22, 3.14, 12.05], [3.59, 9.21, 12.05], [7.18, 9.19, 12.05], [3.63, 3.15, 12.05], [7.21, 0.49, 12.02], [3.55, 6.63, 11.97], [7.26, 5.72, 11.97], [3.6, 11.86, 12.02], [5.73, 8.12, 12.7], [5.08, 4.23, 12.7], [9.48, 12.33, 12.76], [1.33, 0.02, 12.76], [5.41, 6.17, 12.9], [8.48, 8.08, 12.97], [2.34, 4.27, 12.97], [8.88, 6.17, 13.13], [1.94, 6.17, 13.13], [10.81, 6.17, 13.55], [2.0, 8.08, 13.56], [8.81, 4.27, 13.56], [3.41, 1.91, 13.59], [7.41, 10.44, 13.59], [5.41, 0.0, 13.6], [7.34, 0.0, 14.02], [3.47, 0.0, 14.02], [7.74, 1.91, 14.17], [3.07, 10.44, 14.17], [10.81, 0.0, 14.25], [6.74, 6.17, 14.37], [4.07, 6.17, 14.37], [10.48, 1.91, 14.52], [0.34, 10.44, 14.52], [1.8, 3.09, 15.14], [9.01, 9.26, 15.14], [1.8, 9.26, 15.14], [9.01, 3.09, 15.14], [1.8, 0.43, 15.14], [9.01, 6.6, 15.14], [1.8, 5.75, 15.14], [9.01, 11.92, 15.14], [0.34, 8.08, 15.75], [10.48, 4.27, 15.75], [4.07, 0.0, 15.9], [6.74, 0.0, 15.9], [10.81, 6.17, 16.02], [3.07, 8.08, 16.1], [7.74, 4.27, 16.1], [3.47, 6.17, 16.25], [7.34, 6.17, 16.25], [5.41, 6.17, 16.67], [7.41, 8.08, 16.68], [3.41, 4.27, 16.68], [8.81, 1.91, 16.71], [2.0, 10.44, 16.71], [10.81, 0.0, 16.72], [1.94, 0.0, 17.14], [8.88, 0.0, 17.14], [2.34, 1.91, 17.3], [8.48, 10.44, 17.3], [5.41, 0.0, 17.37], [1.33, 6.17, 17.49], [9.48, 6.17, 17.49], [5.07, 1.91, 17.64], [5.74, 10.44, 17.64], [7.21, 3.09, 18.26], [3.6, 9.26, 18.26], [7.21, 9.26, 18.26], [3.6, 3.09, 18.26], [7.21, 0.43, 18.26], [3.6, 6.6, 18.26], [7.21, 5.75, 18.26], [3.6, 11.92, 18.26], [5.74, 8.08, 18.87], [5.07, 4.27, 18.87], [9.48, 0.0, 19.03], [1.33, 0.0, 19.03], [5.41, 6.17, 19.14], [8.48, 8.08, 19.22], [2.34, 4.27, 19.22], [8.88, 6.17, 19.37], [1.94, 6.17, 19.37], [10.81, 6.17, 19.8], [2.0, 8.08, 19.8], [8.81, 4.27, 19.8], [3.41, 1.91, 19.83], [7.41, 10.44, 19.83], [5.41, 0.0, 19.84], [7.34, 0.0, 20.26], [3.47, 0.0, 20.26], [7.73, 1.93, 20.39], [3.07, 10.43, 20.38], [10.8, 0.01, 20.56], [6.75, 6.21, 20.62], [4.08, 6.15, 20.61], [10.43, 1.91, 20.76], [0.3, 10.4, 20.72], [1.74, 2.99, 21.31], [8.99, 9.32, 21.43], [1.74, 9.28, 21.3], [8.97, 3.1, 21.35], [1.81, 0.39, 21.4], [9.01, 6.66, 21.32], [1.83, 5.68, 21.32], [8.98, 11.96, 21.43], [0.35, 8.07, 21.99], [10.48, 4.23, 21.94], [4.08, -0.01, 22.19], [6.66, 0.11, 22.12], [10.82, 6.15, 22.19], [3.11, 8.03, 22.27], [7.7, 4.3, 22.35], [3.43, 6.2, 22.47], [7.37, 6.22, 22.48], [5.41, 6.13, 22.94], [7.4, 8.09, 22.98], [3.45, 4.14, 22.78], [8.73, 1.97, 22.93], [2.1, 10.38, 22.85], [0.04, 12.34, 22.91], [1.95, 12.13, 23.58], [9.02, 0.22, 23.64], [2.27, 1.75, 23.73], [8.67, 10.6, 23.82], [5.47, 12.33, 23.61], [1.48, 6.05, 23.57], [9.42, 6.1, 23.53], [4.98, 1.85, 24.27], [5.93, 10.49, 23.94], [7.18, 3.11, 24.42], [3.79, 9.32, 24.19], [7.47, 9.36, 24.63], [3.5, 3.1, 24.3], [7.16, 0.43, 24.69], [3.62, 6.61, 24.59], [7.21, 5.74, 24.76], [3.75, 11.83, 24.67], [5.78, 8.17, 25.11], [4.84, 4.3, 25.22], [9.75, 0.85, 25.2], [1.2, 11.48, 25.16], [5.44, 6.28, 25.3], [8.92, 8.08, 25.11], [2.2, 3.73, 25.57], [9.08, 6.14, 25.58], [1.86, 6.74, 25.55], [0.13, 5.96, 25.8], [1.67, 8.52, 25.26], [9.06, 4.15, 25.7], [3.69, 3.33, 43.35], [3.69, 5.39, 42.77], [5.49, 4.36, 41.18], [3.68, 3.31, 39.58], [3.68, 5.38, 39.04], [3.68, 3.31, 37.37], [3.68, 5.37, 36.82], [5.48, 4.34, 35.21], [3.68, 3.31, 33.61], [3.68, 5.37, 33.06], [3.65, 3.28, 31.42], [3.68, 5.34, 30.83], [5.41, 4.15, 29.38], [3.73, 3.09, 28.0], [3.66, 4.72, 26.9], [3.69, 9.51, 43.35], [3.69, 11.57, 42.77], [5.49, 10.53, 41.18], [3.68, 9.49, 39.58], [3.68, 11.55, 39.04], [3.68, 9.48, 37.37], [3.68, 11.55, 36.82], [5.48, 10.51, 35.21], [3.68, 9.48, 33.61], [3.68, 11.55, 33.06], [3.67, 9.45, 31.33], [3.69, 11.54, 30.87], [5.35, 10.74, 29.26], [3.7, 9.73, 27.48], [3.73, 11.81, 26.82], [1.88, 0.25, 43.35], [1.88, 2.31, 42.77], [3.69, 1.27, 41.18], [1.88, 0.23, 39.58], [1.88, 2.29, 39.04], [1.88, 0.22, 37.37], [1.88, 2.29, 36.82], [3.68, 1.25, 35.21], [1.88, 0.22, 33.61], [1.88, 2.29, 33.06], [1.86, 0.22, 31.43], [1.87, 2.27, 30.9], [3.65, 1.17, 29.33], [1.9, 0.2, 27.76], [1.99, 2.18, 27.18], [0.08, 3.33, 43.35], [0.08, 5.39, 42.77], [1.89, 4.36, 41.18], [0.08, 3.31, 39.58], [0.08, 5.38, 39.04], [0.08, 3.31, 37.37], [0.08, 5.37, 36.82], [1.88, 4.34, 35.21], [0.08, 3.31, 33.61], [0.08, 5.37, 33.06], [0.09, 3.28, 31.41], [0.09, 5.35, 30.77], [1.86, 4.26, 29.24], [0.15, 3.08, 27.82], [0.24, 4.02, 26.08], [1.88, 6.42, 43.35], [1.88, 8.48, 42.77], [3.69, 7.44, 41.18], [1.88, 6.4, 39.58], [1.88, 8.46, 39.04], [1.88, 6.4, 37.37], [1.88, 8.46, 36.82], [3.68, 7.43, 35.21], [1.88, 6.39, 33.61], [1.88, 8.46, 33.06], [1.91, 6.4, 31.32], [1.87, 8.44, 30.74], [3.62, 7.59, 28.84], [2.35, 6.29, 27.32], [1.61, 9.89, 26.57], [0.08, 9.51, 43.35], [0.08, 11.57, 42.77], [1.89, 10.53, 41.18], [0.08, 9.49, 39.58], [0.08, 11.55, 39.04], [0.08, 9.48, 37.37], [0.08, 11.55, 36.82], [1.88, 10.51, 35.21], [0.08, 9.48, 33.61], [0.08, 11.55, 33.06], [0.06, 9.47, 31.33], [0.07, 11.54, 30.88], [1.83, 10.62, 29.22], [0.02, 9.58, 27.84], [10.79, 12.14, 26.68], [9.09, 0.25, 43.35], [9.09, 2.31, 42.77], [0.08, 1.27, 41.18], [9.09, 0.23, 39.58], [9.09, 2.29, 39.04], [9.09, 0.22, 37.37], [9.09, 2.29, 36.82], [0.08, 1.25, 35.21], [9.09, 0.22, 33.61], [9.09, 2.29, 33.06], [9.09, 0.24, 31.41], [9.11, 2.31, 30.88], [0.08, 1.21, 29.26], [9.05, 0.28, 27.86], [9.1, 2.2, 26.98], [7.29, 3.33, 43.35], [7.29, 5.39, 42.77], [9.1, 4.36, 41.18], [7.29, 3.31, 39.58], [7.29, 5.38, 39.04], [7.29, 3.31, 37.37], [7.29, 5.37, 36.82], [9.09, 4.34, 35.21], [7.29, 3.31, 33.61], [7.29, 5.37, 33.06], [7.31, 3.3, 31.38], [7.28, 5.4, 30.77], [9.25, 4.19, 29.19], [7.21, 3.1, 27.77], [7.22, 4.97, 27.19], [9.09, 6.42, 43.35], [9.09, 8.48, 42.77], [0.08, 7.44, 41.18], [9.09, 6.4, 39.58], [9.09, 8.46, 39.04], [9.09, 6.4, 37.37], [9.09, 8.46, 36.82], [0.08, 7.43, 35.21], [9.09, 6.39, 33.61], [9.09, 8.46, 33.06], [9.13, 6.37, 31.35], [9.06, 8.42, 30.76], [0.14, 7.53, 29.04], [8.66, 6.53, 27.43], [9.24, 8.85, 26.86], [7.29, 9.51, 43.35], [7.29, 11.57, 42.77], [9.1, 10.53, 41.18], [7.29, 9.49, 39.58], [7.29, 11.55, 39.04], [7.29, 9.48, 37.37], [7.29, 11.55, 36.82], [9.09, 10.51, 35.21], [7.29, 9.48, 33.61], [7.29, 11.55, 33.06], [7.3, 9.51, 31.33], [7.27, 11.55, 30.86], [9.23, 10.72, 29.18], [7.4, 9.87, 26.52], [7.32, 12.01, 26.7], [5.49, 0.25, 43.35], [5.49, 2.31, 42.77], [7.29, 1.27, 41.18], [5.48, 0.23, 39.58], [5.49, 2.29, 39.04], [5.49, 0.22, 37.37], [5.49, 2.29, 36.82], [7.29, 1.25, 35.21], [5.48, 0.22, 33.61], [5.48, 2.29, 33.06], [5.5, 0.25, 31.44], [5.48, 2.29, 30.92], [7.33, 1.2, 29.25], [5.51, 0.19, 27.72], [5.44, 2.16, 27.2], [5.49, 6.42, 43.35], [5.49, 8.48, 42.77], [7.29, 7.44, 41.18], [5.48, 6.4, 39.58], [5.49, 8.46, 39.04], [5.49, 6.4, 37.37], [5.49, 8.46, 36.82], [7.29, 7.43, 35.21], [5.48, 6.39, 33.61], [5.48, 8.46, 33.06], [5.42, 6.41, 31.33], [5.5, 8.46, 30.68], [7.32, 7.33, 29.32], [5.46, 6.15, 27.18], [5.49, 9.14, 26.79]], "largest_force_eV_per_A": 0.06}, "notes_on_the_results": {"warnings": ["The slab of SrTa₄O₁₁ carries a field, by which its levels are put 0.32 eV higher at the interface than in its middle. The values are less sure for that.", "Alone, the slab of SrTa₄O₁₁ has states deep in its gap, as a face that isn't fully reconstructed does. Its bare levels, the dipole and the work may therefore be far from a real surface's, and so may the line-up where the crystals hardly bond.", "The joined cell has next to no gap in r²SCAN, so the offsets depend on how the states there are filled.", "The joined cell has rearranged, moving an atom of Mg in CaMg₂N₂ by 1.7 Å, and another search could end elsewhere.", "The crystals have begun to react or mix, and the values include that. These atoms have lost at least half of their shortest bonds to their own crystal, and are bonded to the other: 1 O of SrTa₄O₁₁ (from Ta to Mg), 1 Mg of CaMg₂N₂ (from N to O) and 1 N of CaMg₂N₂ (from Mg to Ta)."]}, "run_times": ["structure search with the learned potential PET-MAD and D3 (372 atoms): 1,349 s on 16 vCPUs (Intel Xeon).", "r²SCAN+rVV10 potentials and edges of a bulk crystal in our DFT code, 2 runs (5 to 32 atoms): 5 to 9 s each on 16 vCPUs (AMD EPYC).", "HSE06 band edges of a bulk crystal in our DFT code (32 atoms): 24 s on 60 vCPUs (AMD EPYC).", "HSE06 band edges of a bulk crystal in our DFT code (5 atoms): 5 s on 16 vCPUs (AMD EPYC).", "r²SCAN+rVV10 relaxation of a slab in our DFT code, 8 runs (180 to 372 atoms): 197 to 3,676 s each on 16 vCPUs (Intel Xeon).", "r²SCAN+rVV10 single point of a slab in our DFT code, 7 runs (180 to 372 atoms): 118 to 1,714 s each on 16 vCPUs (Intel Xeon)."]}